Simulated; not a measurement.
{"formula": "AcCrPoO6", "space_group": "P-31c", "property": "orbital make-up of the electronic states", "method": {"name": "r²SCAN, with Löwdin's projections of the states", "program": "our DFT code", "known_error": "In our tests on 61 crystals, our DFT code and VASP agreed within 0.05 eV on a centre and 1 point on a share nine times in ten, but another choice of orbitals often changes a share by 10 to 60% of itself, and typically moves a centre by 0.1 eV, or by 0.3 for an early metal's d and 0.7 for a metal's p."}, "notes": ["Our DFT code projects the states on free atoms' orbitals, made orthogonal by Löwdin's method, and our own script averages over energy, so counts and shares are approximate.", "A shell's centre is the mean energy of the middle 80% of its filled states, over all its element's atoms, and its marks are the means around their 10% and 90% points. Its count includes its share of the bonds, so a formally empty shell has one too.", "What a shell has below the lowest energy that is counted, as in the 2s bands of N, O and F, is left out, so its count can be short.", "Energies are from the valence-band top, and states are counted down to −12 eV. A shell may have gaps between its marks, so its centre is a mean and needn't be a level. Weight in a distant band can pull a mark far out, and the centre too.", "The shares of the highest filled and the lowest empty state are means over any states that are degenerate with them. Those within 0.3 eV can differ, since a flatter band nearby can outweigh that state.", "The rest of the states lies in shells that aren't named, such as most elements' outer s, or in no orbital, as between the atoms. Most metals' empty p shells aren't projected on, so their neighbours' counts and shares take in part of that weight.", "The d shell of Ac is wide enough to take in part of the neighbours' states, so its weight in the filled states can be too high.", "The f shell of Ac is empty in the free atom, so its count is mixed in from other states, and its weight in the filled states depends much on the projection.", "These states are calculated without spin–orbit coupling, which would split Po 6p.", "The remaining notes are on the crystal's structure and ground state.", "Nearly all the compounds of Po from which the hull is built are copies of like elements' compounds, so a missing competing phase is likelier than usual.", "r²SCAN can choose the wrong magnetic order, or give one to a crystal that really has none."], "caution": "The crystal's structure or ground state is in some doubt; see the notes after the results.", "values": {"filled_shells": {"Cr 3d": {"electrons_per_atom": 4.0, "centre_eV": -2.2, "lower_mark_eV": -5.2, "upper_mark_eV": -0.1}, "Ac 6d": {"electrons_per_atom": 0.9, "centre_eV": -3.77, "lower_mark_eV": -6.0, "upper_mark_eV": -1.9}, "Ac 5f": {"electrons_per_atom": 0.4, "centre_eV": -3.15, "lower_mark_eV": -5.7, "upper_mark_eV": -1.6}, "Po 6p": {"electrons_per_atom": 1.3, "centre_eV": -5.76, "lower_mark_eV": -6.2, "upper_mark_eV": -3.8}, "O 2p": {"electrons_per_atom": 4.8, "centre_eV": -3.24, "lower_mark_eV": -5.6, "upper_mark_eV": -1.8}}, "shares_within_0.3_eV_of_the_valence_band_top_percent": {"Cr 3d": 61, "O 2p": 31, "Ac 6d": 1, "Po 6p": 1, "Ac 5f": 1, "the rest": 5}, "shares_within_0.3_eV_of_the_conduction_band_bottom_percent": {"O 2p": 56, "Cr 3d": 16, "Ac 6d": 3, "Ac 5f": 1, "the rest": 24}, "shares_of_the_highest_filled_state_percent": {"Cr 3d": 64, "O 2p": 32, "Ac 6d": 1, "the rest": 3}, "shares_of_the_lowest_empty_state_percent": {"O 2p": 49, "Cr 3d": 21, "Ac 6d": 1, "the rest": 28}}, "structure": {"cell": {"a": 5.327, "c": 10.792}, "sites": [["Cr", "2c", "1/3", "2/3", 0.25], ["Ac", "2b", 0, 0, 0], ["Po", "2d", "2/3", "1/3", 0.25], ["O", "12i", -0.0163, 0.3649, 0.6462]], "relaxed_in": "r²SCAN", "starting_structure": "a guess, made by putting other elements into another crystal's structure, with its cell estimated from like compounds, by learned potentials and a fit to DFT's volumes"}, "ground_state": {"method": "r²SCAN", "program": "our DFT code", "energy_above_hull_meV_per_atom": 143, "magnetic_order": "antiferromagnetic"}, "notes_on_the_results": {"notes": ["The remaining notes are on the crystal's structure and ground state.", "A non-collinear magnetic order, of which none was calculated, is likely to be lower.", "The ground state's band edges weren't searched for again with spin–orbit coupling, so its gap with that may be too wide.", "Without a U, the gap in r²SCAN of a compound with moments on an open d shell can be several times too narrow."]}, "run_times": {"this_property": ["Our DFT code, r²SCAN single point with density of states (36 atoms, 72 k-points, 396-point k-mesh for the density of states, spin-polarised): 17 min on 16 vCPUs (Intel Xeon)."]}}